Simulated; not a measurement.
{"title": "Ordered monolayers of R–SO₃H (R = butyl) on bare Au(111)", "method": "Plane-wave PAW DFT in VASP 6.6.1, at 0 K with no vibrations. rev-vdW-DF2 relaxed the structures, and r²SCAN+rVV10, optB88-vdW and BEEF-vdW are single points on those. The three vdW-DFs use VASP's recommended PAW datasets at 500 eV, and r²SCAN+rVV10 harder ones at 600 eV. The single points have real-space projectors, a dipole correction and on a metal a finer mesh of k-points than the relaxations. Smearing is Gaussian, of 0.15 eV on a metal and otherwise 0.03, and energies are extrapolated to none. At each density, rigid molecules with extended chains were packed from random starts, the learned potential PET-MAD-S with D3 relaxed and varied the best of those, and DFT relaxed the lowest few. The free molecule is the lowest of up to four conformers, with its chain extended.", "known_errors": "This kind of calculation missed our marks against measured monolayers, each of which was compared at its measured density, or else at the one with the lowest energy per molecule. For 33 layers the change of work function was off by 0.5 to 0.6 eV (69 to 87%, by the functional), mostly too negative, which is about as poor as guessing one value. Only 8 of those were measured from a clean face, and there rev-vdW-DF2 was off by 0.4 eV (56%). The tilts of 22 were off by 23° (109%), mostly too large. The thicknesses of 13 were off by 18%, and the densities of 18 by 19%, both mostly too small. The energies are unchecked. A second, harder search of 55 random layers found a packing over 0.1 eV lower for 3 of them, by up to 0.3 eV (16%). It moved their changes of work function, which depend strongly on the packing, by about 0.14 eV (12%) on average, and by up to 1.6 eV. Finer k-points moved 16 layers' energies by at most 0.02 eV (0.3% on average). The layer is a perfect crystal with at most three molecules in its cell, on a flat face. So small a cell can space the heads unevenly, which overstates a layer's crowding. A real layer has disordered chains, domains and pinholes, and may rebuild the face, as thiolates do on Cu, Ag and Au by binding adatoms. The search started from the stated form of the head, with acidic protons free to move, so another form may be lower. No barrier to forming the layer, or to its falling apart, was calculated. The energies leave out the entropy that a gas loses on binding, and any solvent, so they don't by themselves say which density forms. ", "face": {"name": "bare Au(111)", "made": "The slab was cut from the bulk crystal, with 4 atomic layers. The lowest 2 are held at the bulk's places. It keeps the lattice constants of r²SCAN+rVV10, and was relaxed again in each layer's own cell.", "caveat": "The slab lacks the real face's herringbone reconstruction."}, "molecule": {"formula": "C₄H₁₀O₃S", "smiles": "OS(=O)(=O)CCCC", "R": "butyl"}, "equation": "R–SO₃H → RSO₃* + ½ H₂", "notation": "* marks what is on the face, and a negative energy is downhill from the clean face and the gas. A tilt is from the face's normal, and the thickness runs from the clean face's highest atom to each molecule's highest, both other than H, and is averaged over the cell's molecules. The change of work function is that of the vacuum level over the face, against that under the slab.", "layers": [{"molecules_per_nm²": 4.58, "area_per_molecule_Å²": 21.8, "molecules_in_the_cell": 1, "k_points": "9×9", "energy_of_the_equation_per_molecule_eV": {"rev-vdW-DF2": -0.39, "r²SCAN+rVV10": -0.58, "optB88-vdW": -0.63, "BEEF-vdW": -0.01}, "energy_per_area_in_rev-vdW-DF2_eV_per_nm²": -1.8, "change_of_work_function_eV": {"rev-vdW-DF2": -1.65, "r²SCAN+rVV10": -1.5, "optB88-vdW": -1.59, "BEEF-vdW": -1.37}, "work_function_of_the_clean_slab_eV": {"rev-vdW-DF2": 5.44, "r²SCAN+rVV10": 5.25, "optB88-vdW": 5.46, "BEEF-vdW": 5.34}, "tilt_of_each_tail_degrees": [41], "thickness_Å": 7.2, "gauche_bonds_within_the_cell's_tails": 0, "each_molecule's_bonds_to_the_face_Å": ["O–Au 2.31, O–Au 2.36, O–Au 2.45"], "packings_relaxed_with_the_potential": 62, "DFT's_other_packings_above_it_eV_per_molecule": [0.0, 0.08]}, {"molecules_per_nm²": 3.92, "area_per_molecule_Å²": 25.5, "molecules_in_the_cell": 2, "k_points": "4×9", "energy_of_the_equation_per_molecule_eV": {"rev-vdW-DF2": -0.37, "r²SCAN+rVV10": -0.55, "optB88-vdW": -0.6, "BEEF-vdW": 0.01}, "energy_per_area_in_rev-vdW-DF2_eV_per_nm²": -1.5, "change_of_work_function_eV": {"rev-vdW-DF2": -0.3, "r²SCAN+rVV10": -0.14, "optB88-vdW": -0.25, "BEEF-vdW": -0.06}, "work_function_of_the_clean_slab_eV": {"rev-vdW-DF2": 5.49, "r²SCAN+rVV10": 5.3, "optB88-vdW": 5.51, "BEEF-vdW": 5.39}, "tilt_of_each_tail_degrees": [45, 44], "thickness_Å": 6.8, "gauche_bonds_within_the_cell's_tails": 0, "each_molecule's_bonds_to_the_face_Å": ["O–Au 2.23, O–Au 2.32", "O–Au 2.30, O–Au 2.46"], "packings_relaxed_with_the_potential": 80, "DFT's_other_packings_above_it_eV_per_molecule": [0.01, 0.02]}, {"molecules_per_nm²": 3.43, "area_per_molecule_Å²": 29.1, "molecules_in_the_cell": 1, "k_points": "7×8", "energy_of_the_equation_per_molecule_eV": {"rev-vdW-DF2": -0.3, "r²SCAN+rVV10": -0.44, "optB88-vdW": -0.53, "BEEF-vdW": 0.04}, "energy_per_area_in_rev-vdW-DF2_eV_per_nm²": -1.0, "change_of_work_function_eV": {"rev-vdW-DF2": 0.75, "r²SCAN+rVV10": 0.91, "optB88-vdW": 0.8, "BEEF-vdW": 0.98}, "work_function_of_the_clean_slab_eV": {"rev-vdW-DF2": 5.46, "r²SCAN+rVV10": 5.26, "optB88-vdW": 5.47, "BEEF-vdW": 5.35}, "tilt_of_each_tail_degrees": [49], "thickness_Å": 6.3, "gauche_bonds_within_the_cell's_tails": 0, "each_molecule's_bonds_to_the_face_Å": ["O–Au 2.25, O–Au 2.33"], "packings_relaxed_with_the_potential": 74, "DFT's_other_packings_above_it_eV_per_molecule": [0.02, 0.04]}], "between_the_densities": {"molecules_per_nm²_with_the_lowest_energy_per_molecule": {"rev-vdW-DF2": 4.58, "r²SCAN+rVV10": 4.58, "optB88-vdW": 4.58, "BEEF-vdW": 4.58}, "one_density_is_within_0.05_eV_of_the_lowest_in_every_method": true, "energy_of_each_added_molecule_eV": {"from 3.43 to 3.92 per nm²": {"rev-vdW-DF2": -0.9, "r²SCAN+rVV10": -1.3, "optB88-vdW": -1.1, "BEEF-vdW": -0.2}, "from 3.92 to 4.58 per nm²": {"rev-vdW-DF2": -0.5, "r²SCAN+rVV10": -0.8, "optB88-vdW": -0.8, "BEEF-vdW": -0.1}}, "note": "An added molecule's energy is a small difference between two layers, which magnifies their errors several times."}, "structure_of_one_layer": {"molecules_per_nm²": 4.58, "cell_Å": [[-0.0, 5.022, 0.0], [-4.349, -2.511, 0.0], [0.0, 0.0, 36.0]], "atoms_Å": ["Au -2.90 1.67 1.00 held", "Au -1.45 0.84 3.37 held", "Au 0.00 0.00 5.76", "Au -2.91 1.66 8.11", "Au -1.45 -0.84 1.00 held", "Au 0.00 3.35 3.37 held", "Au -2.90 -0.00 5.76", "Au -1.44 -0.82 8.09", "Au 0.00 1.67 1.00 held", "Au -2.90 -1.67 3.37 held", "Au -1.45 2.51 5.75", "Au 0.02 1.66 8.14", "O -2.70 1.81 10.46", "S -1.49 2.56 10.86", "O -1.48 3.97 10.39", "O -0.23 1.84 10.57", "C -1.62 2.71 12.64", "C -0.51 3.57 13.24", "C -0.77 3.83 14.73", "C 0.30 4.71 15.37", "H -1.62 1.68 13.03", "H -2.62 3.15 12.80", "H 0.46 3.07 13.10", "H -0.46 4.52 12.69", "H -0.83 2.87 15.28", "H -1.76 4.31 14.85", "H 1.30 4.25 15.30", "H 0.09 4.89 16.44", "H 0.35 5.70 14.87"]}, "run_times": ["rev-vdW-DF2 relaxation of a molecule in VASP, with the learned potential PET-MAD-S choosing the steps, 3 runs (18 atoms): 219 to 421 s each on 32 vCPUs (AMD EPYC, Intel Xeon).", "single points of a molecule in VASP, in rev-vdW-DF2, optB88-vdW, BEEF-vdW (18 atoms): 311 s on 32 vCPUs (AMD EPYC).", "single points of a molecule in VASP, in r²SCAN+rVV10 (18 atoms): 372 s on 32 vCPUs (AMD EPYC).", "rev-vdW-DF2 relaxation of a molecule in VASP, with the learned potential PET-MAD-S choosing the steps (2 atoms): 160 s on 8 vCPUs (AMD EPYC).", "single points of a molecule in VASP, in rev-vdW-DF2, optB88-vdW, BEEF-vdW (2 atoms): 206 s on 8 vCPUs (AMD EPYC).", "single points of a molecule in VASP, in r²SCAN+rVV10 (2 atoms): 183 s on 8 vCPUs (AMD EPYC).", "search over packings with the learned potential PET-MAD-S and D3, 2 runs (29 to 33 atoms): 149 to 176 s each on 16 vCPUs (AMD EPYC).", "rev-vdW-DF2 relaxation in VASP, with the learned potential PET-MAD-S choosing the steps, 13 runs (12 to 33 atoms): 271 to 3,321 s each on 16 vCPUs (AMD EPYC, Intel Xeon).", "single points in VASP, in rev-vdW-DF2, optB88-vdW, BEEF-vdW, 7 runs (12 to 33 atoms): 1,028 to 2,640 s each on 16 vCPUs (AMD EPYC, Intel Xeon).", "single points in VASP, in r²SCAN+rVV10, 6 runs (12 to 62 atoms): 898 to 3,794 s each on 32 vCPUs (AMD EPYC, Intel Xeon).", "single points in VASP, in rev-vdW-DF2, with spin, 2 runs (29 to 33 atoms): 561 to 578 s each on 16 vCPUs (AMD EPYC, Intel Xeon).", "search over packings with the learned potential PET-MAD-S and D3 (62 atoms): 392 s on 32 vCPUs (AMD EPYC).", "rev-vdW-DF2 relaxation in VASP, with the learned potential PET-MAD-S choosing the steps, 3 runs (62 atoms): 1,033 to 1,489 s each on 32 vCPUs (AMD EPYC).", "single points in VASP, in rev-vdW-DF2, optB88-vdW, BEEF-vdW (62 atoms): 2,135 s on 32 vCPUs (AMD EPYC).", "single points in VASP, in rev-vdW-DF2, with spin (62 atoms): 532 s on 32 vCPUs (AMD EPYC)."]}